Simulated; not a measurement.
{"series": "Tensile strength of the Σ9 (114)[1-10] symmetric tilt boundary of Mo (bcc) with guests, at 4.7 atoms per nm²", "what_changes": "the guest", "about": "These values are gathered from the members' own records, and the series may have further members that aren't given here. A pair of members is compared in the methods that have both. The methods disagree on it if two put it in opposite orders, each by more than any stated margin, and it's otherwise too close to tell if one is within that margin. Signs are counted likewise. A percentage is null where the mean size is within the margin. Agreement between methods doesn't show that they're right.", "quantities": [{"quantity": "the ideal tensile strength, in GPa", "methods_and_checks": ["Plane-wave PAW DFT in VASP 6.6.1 (our patched build, which its runs name), at 0 K, without vibrations or spin–orbit coupling. A periodic bicrystal is stretched along its boundaries' normal, with its width held at the bulk's and no shear strain, and its atoms are relaxed at each step. The strength is the highest normal stress on that path. r²SCAN, PBEsol and RPBE each have a path of their own, on their own lattice and with their own random shaking. The cell is too small for a crack or a dislocation to start locally, so this is an ideal strength, far above a real one. In our tests, other shaking and a finer k-mesh changed 15 strengths of six boundaries by a median 2%, but one by over 10% (Cu with Bi), and moved Cu's stresses before the peak by up to 9% of its strength, and Al's by about 5%. Merely rerunning an Ir boundary that rearranges changed its strength by up to 12%. Doubling the cell's narrow side lowered the strength of Mo's Σ5 (310) by 11%, and made the Σ3 (111) of Mo and W give way sooner too, but didn't change that of NiAl's Σ5 (310). A second code, our DFT code, with the unstretched cell's height and shear relaxed, gave seven r²SCAN strengths from 5% lower to 0.5% higher. This sort passed its lab check, of the sign of a guest's effect in metals, but with no margin. By the median of two or three boundaries, r²SCAN had the right sign for 36 of 37 pairs of guest and metal that mechanical tests find embrittled, and for 4 of 6 that they find strengthened. Three of those six changes are within 2% of zero, and it wrongly has Th weaken Ir by about 30%. Two more pairs had too few values. Most of the measurements are loose, and the strengths' sizes are unchecked."], "members": [{"member": "H as an interstitial", "r²SCAN": 27.8, "PBEsol": 30.2, "RPBE": 25.4}, {"member": "B as an interstitial", "r²SCAN": 40.4, "PBEsol": 41.9, "RPBE": 36.3}, {"member": "C as an interstitial", "r²SCAN": 38.3, "PBEsol": 38.9, "RPBE": 33.8}, {"member": "N as an interstitial", "r²SCAN": 31.6, "PBEsol": 29.7, "RPBE": 26.2}, {"member": "O as an interstitial", "note": "In RPBE, the boundary with O left its starting form before its highest stress, as neighbours slid by over 1 Å, so that is a rearranged structure's.", "r²SCAN": 21.8, "PBEsol": 24.1, "RPBE": 19.9}, {"member": "Si in place of Mo", "r²SCAN": 26.3, "PBEsol": 27.4, "RPBE": 23.6}, {"member": "Re in place of Mo", "r²SCAN": 31.9, "PBEsol": 33.5, "RPBE": 28.8}], "agreement": {"margin": 2.1, "all methods": {"on_each_member's_sign": {"agree": 7, "disagree": 0}, "on_each_pair's_order": {"agree": 17, "disagree": 0, "too_close_to_tell": 4}}, "PBEsol against r²SCAN": {"on_each_member's_sign": {"agree": 7, "disagree": 0}, "on_each_pair's_order": {"agree": 17, "disagree": 0, "too_close_to_tell": 4}, "mean_difference": 1.09, "mean_absolute_difference_as_percent_of_the_mean_size": 5.2, "mean_absolute_difference_in_changes_between_members_as_percent_of_their_mean_size": 20.0}, "RPBE against r²SCAN": {"on_each_member's_sign": {"agree": 7, "disagree": 0}, "on_each_pair's_order": {"agree": 17, "disagree": 0, "too_close_to_tell": 4}, "mean_difference": -3.44, "mean_absolute_difference_as_percent_of_the_mean_size": 11.0, "mean_absolute_difference_in_changes_between_members_as_percent_of_their_mean_size": 19.2}}}, {"quantity": "its change from that of the clean boundary, in per cent", "methods_and_checks": ["Plane-wave PAW DFT in VASP 6.6.1 (our patched build, which its runs name), at 0 K, without vibrations or spin–orbit coupling. A periodic bicrystal is stretched along its boundaries' normal, with its width held at the bulk's and no shear strain, and its atoms are relaxed at each step. The strength is the highest normal stress on that path. r²SCAN, PBEsol and RPBE each have a path of their own, on their own lattice and with their own random shaking. The cell is too small for a crack or a dislocation to start locally, so this is an ideal strength, far above a real one. In our tests, other shaking and a finer k-mesh changed 15 strengths of six boundaries by a median 2%, but one by over 10% (Cu with Bi), and moved Cu's stresses before the peak by up to 9% of its strength, and Al's by about 5%. Merely rerunning an Ir boundary that rearranges changed its strength by up to 12%. Doubling the cell's narrow side lowered the strength of Mo's Σ5 (310) by 11%, and made the Σ3 (111) of Mo and W give way sooner too, but didn't change that of NiAl's Σ5 (310). A second code, our DFT code, with the unstretched cell's height and shear relaxed, gave seven r²SCAN strengths from 5% lower to 0.5% higher. This sort passed its lab check, of the sign of a guest's effect in metals, but with no margin. By the median of two or three boundaries, r²SCAN had the right sign for 36 of 37 pairs of guest and metal that mechanical tests find embrittled, and for 4 of 6 that they find strengthened. Three of those six changes are within 2% of zero, and it wrongly has Th weaken Ir by about 30%. Two more pairs had too few values. Most of the measurements are loose, and the strengths' sizes are unchecked."], "members": [{"member": "H as an interstitial", "r²SCAN": 1.7, "PBEsol": 2.0, "RPBE": 2.4}, {"member": "B as an interstitial", "r²SCAN": 47.5, "PBEsol": 41.5, "RPBE": 46.6}, {"member": "C as an interstitial", "r²SCAN": 40.0, "PBEsol": 31.3, "RPBE": 36.6}, {"member": "N as an interstitial", "r²SCAN": 15.6, "PBEsol": 0.3, "RPBE": 5.6}, {"member": "O as an interstitial", "note": "In RPBE, the boundary with O left its starting form before its highest stress, as neighbours slid by over 1 Å, so that is a rearranged structure's.", "r²SCAN": -20.2, "PBEsol": -18.6, "RPBE": -19.8}, {"member": "Si in place of Mo", "r²SCAN": -4.0, "PBEsol": -7.4, "RPBE": -4.5}, {"member": "Re in place of Mo", "r²SCAN": 16.8, "RPBE": 16.5}]}]}